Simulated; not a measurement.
{"formula": "La2MgGa", "space_group": "Cmcm", "property": "Bader charges", "method": {"name": "r²SCAN, with Bader's analysis of the density", "program": "our DFT code", "known_error": "In our tests on over 100 crystals, our DFT code's and VASP's mean charges of an element differed by 0.01 e in the median, and by about 0.3 e at most, in perchlorates, where our DFT code's match a calculation with all the electrons."}, "notes": ["A Bader charge is not an oxidation state: in a salt it's usually smaller, and in an alloy it also counts how the atoms share the space.", "Our own script averages the atoms' charges, and gives any maximum of the density on a bond between two like atoms of a non-metal or metalloid to those atoms.", "Electrons between the atoms, as in an electride, count as an atom's unless the density has a maximum there."], "values": {"mean_charges_e": {"La": 0.9, "Mg": 0.52, "Ga": -2.32}, "mean_basin_volumes_Å3": {"La": 28.3, "Mg": 17.4, "Ga": 37.8}}, "structure": {"cell": {"a": 9.407, "b": 8.239, "c": 5.77}, "sites": [["La", "8g", 0.1687, 0.3546, 0.25], ["Mg", "4a", 0, 0, 0], ["Ga", "4c", 0, 0.6992, 0.25]], "relaxed_in": "r²SCAN", "starting_structure": "a guess, made by putting other elements into another crystal's structure, and relaxing or resizing it with learned potentials"}, "ground_state": {"method": "r²SCAN", "program": "our DFT code", "energy_above_hull_meV_per_atom": 0, "magnetic_order": "none"}, "run_times": {"this_property": ["Our DFT code, r²SCAN single point with Bader charges (8 atoms, 420 k-points): 39 s on 4 vCPUs (AMD EPYC)."]}}